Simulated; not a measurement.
{"property": "nucleation of a metal on a surface: a small cluster, flat against heaped", "metal": "Au", "atoms": 6, "substrate": "Si(111), with one CH₃ on each top Si atom", "series": ["Au clusters on Si(111), with one CH₃ on each top Si atom, by the number of atoms", "Clusters of 6 atoms on Si(111), with one CH₃ on each top Si atom, by the metal", "Clusters of 6 Au atoms, by the substrate"], "slab": "The slab was cut from the bulk crystal, with 3 bilayers and an H-capped back. The lowest bilayer and its H are held. Its cell has 99 atoms. A cluster on top may be only metastable, and bindings can't be compared between metals here.", "method": "Plane-wave PAW DFT, with a dipole correction, a 2×2 k-mesh and 0.03 eV of Gaussian smearing, from which the energies are extrapolated to none. r²SCAN+rVV10 (cutoff 510 eV) chose the structures. PBEsol (510 eV) and rev-vdW-DF2 (510 eV) relaxed those again wherever they give a value, with no wider search. All are on r²SCAN+rVV10's lattice. HSE06+D3(BJ) (510 eV) gives single points on r²SCAN+rVV10's structures. In the DFT code each final energy had a search for lower electronic states with collinear spins, which doesn't try every magnetic order. There is no spin–orbit, zero-point or thermal term, and no vibrations were calculated. The free atom is in each method's lowest state, which needn't be the real atom's.", "search": "The learned potentials PET-MAD-S v1.6.0 and PET-OMat-S v1.0.0 (with D3) and a third one relaxed 578 random, grown and altered starts, some of them as deep as the lone adatom, and any that split or came within 4.3 Å of its periodic image was dropped. r²SCAN+rVV10 at 450 eV on a 1×1 k-mesh shifted off Γ began to relax 24 of their low structures, and went on with 9, of which 5 had the full settings. A potential also chose some of the relaxations' steps, but every structure here ends on DFT's own forces (at most 0.06 eV/Å, or 0.08 in the other relaxed methods). rev-vdW-DF2's values for the lone adatom are from another structure, which another search had chosen, and which is 0.17 eV lower in that method. The lone adatom was relaxed from a structure that another search had found.", "definitions": "A cluster is heaped if an atom sits on top of others, or stands over 1.2 Å above one and clearly further from the slab, so an upright one counts. Any other is called flat, and can be tilted, puckered or even three-dimensional. Either may be a saddle. One under which a bond of the slab has parted counts apart, as reacted. Reactions, alloying and defects weren't searched for. But for their difference, the energies are of the lower of flat and heaped, and a positive binding is a gain.", "known_errors": "This method missed our own marks against measurements. In r²SCAN+rVV10, dimers' binding on metals had a median error of 47% (0.09 eV; always guessing the measured median gives 34%), too strong in 6 of 14, with the right sign in 10 of 11 changes over 0.1 eV. Lone atoms' binding, nearly all on metals, had a median error of 26% (0.53 eV; always guessing the measured median gives 15%), too strong in 21 of 26, with the right sign in 48 of 62 changes over 0.1 eV. Whether the flat cluster of six is the lower gave the observed wetting in 50 of 59 pairs, and wrongly said 'wets' in 9 and 'does not wet' in 0, while guessing that metals alone are wetted gets 50. No nitride, silica or passivated face was among these. A search of twice the effort from another seed, on 25 random pairs of this sort, ended over 0.1 eV lower for 8 of 129 structures and as much higher for 1 (by at most 1.2 eV, or 11% of that one's binding against free atoms). It found 6 forms that the first hadn't, and missed 3. With a denser mesh (and a metal one layer thicker) or a wider sheet, the binding per atom of 12 clusters of four against free atoms moved by at most 0.09 eV (2%). Heaped less flat moved by at most 0.11 eV (10% of its mean size), but for one case whose new search missed the lowest heap, by 2.0 eV.", "doubts": ["Some of these results are doubtful; see the notes after them."], "energies_eV": {"heaped less flat, for the whole cluster (positive if flat is lower)": {"r²SCAN+rVV10": 0.12, "PBEsol": -0.22, "rev-vdW-DF2": 0.12, "HSE06+D3(BJ)": 0.26}, "binding per atom, against lone adatoms": {"r²SCAN+rVV10": 1.67, "PBEsol": 1.08, "rev-vdW-DF2": 1.66, "HSE06+D3(BJ)": 1.64}, "binding of the last atom, against a lone adatom": {"r²SCAN+rVV10": 2.84, "PBEsol": 2.32, "rev-vdW-DF2": 2.64}, "energy per atom over the bulk metal": {"r²SCAN+rVV10": 1.5, "PBEsol": 1.43, "rev-vdW-DF2": 1.28}, "binding per atom, against free atoms": {"r²SCAN+rVV10": 2.32, "PBEsol": 2.31, "rev-vdW-DF2": 2.09, "HSE06+D3(BJ)": 2.05}, "binding against two clusters, of 4 and 2 atoms": {"r²SCAN+rVV10": 2.62, "PBEsol": 2.36, "rev-vdW-DF2": 2.31, "HSE06+D3(BJ)": 2.46}, "binding against two clusters, of 3 and 3 atoms": {"r²SCAN+rVV10": 3.92, "PBEsol": 3.78, "rev-vdW-DF2": 3.22}}, "agreement_on_the_sign": {"heaped less flat, for the whole cluster (positive if flat is lower)": "the methods disagree", "binding per atom, against lone adatoms": "all 4 methods agree"}, "reacted_over_the_lowest_intact_in_r²SCAN+rVV10_eV": -2.03, "structures_in_r²SCAN+rVV10": {"surface_cell_ang": [[11.53, 0.0], [-5.77, 9.99]], "flat": {"shape": "planar", "raised_atoms": 0, "distances_between_neighbours_ang": [2.59, 2.59, 2.59, 2.59, 2.59, 2.59, 2.76, 2.76, 2.76], "each_atom's_nearest_in_the_slab_ang": ["H 2.78, H 3.04, H 3.11", "H 2.85, H 3.15, H 3.26", "H 2.86, H 3.14, H 3.26", "H 2.79, H 3.07, H 3.12", "H 2.79, H 3.05, H 3.11", "H 2.85, H 3.15, H 3.27"], "heights_over_the_clean_slab's_highest_atom_but_H_ang": [2.97, 3.1, 3.1, 2.98, 2.98, 3.1], "largest_move_of_a_slab_atom_but_H_ang": 0.05, "bader_charge_e": -0.01, "atoms'_Hirshfeld_moments_muB": [0.0, 0.0, 0.0, 0.0, 0.0, 0.0], "moment_of_the_cell_muB": 0.0, "highest_filled_and_lowest_empty_level_on_the_mesh_from_the_vacuum_eV": [-4.42, -4.03], "binding_within_the_cluster_lifted_off_and_frozen_eV": 12.88, "binding_of_that_frozen_cluster_to_the_slab_eV": 1.03, "distance_to_its_periodic_image_ang": 6.4, "atoms_from_its_middle_ang": ["Au -2.58 1.50 -0.07", "Au 0.01 1.59 0.06", "Au 1.38 -0.80 0.06", "Au -0.01 -2.99 -0.06", "Au 2.59 1.48 -0.06", "Au -1.38 -0.79 0.06"], "nearest_slab_atoms_ang": ["H -3.45 0.95 -2.65", "H 0.89 -3.45 -2.66", "H 2.53 2.51 -2.65", "H 0.38 0.94 -2.69", "H -1.02 -0.13 -2.69", "H 0.61 -0.81 -2.69", "H -1.32 2.51 -2.65", "H 2.82 -0.12 -2.65", "H -1.53 -2.38 -2.65", "H 4.23 0.94 -2.65", "H -2.94 3.20 -2.65", "H -1.31 -4.13 -2.65", "H 2.29 -2.39 -2.64", "H 0.91 3.19 -2.64", "H -3.23 -0.80 -2.64"]}, "heaped": {"shape": "planar", "raised_atoms": 3, "distances_between_neighbours_ang": [2.59, 2.59, 2.59, 2.59, 2.6, 2.61, 2.72, 2.73, 2.8], "each_atom's_nearest_in_the_slab_ang": ["H 6.87", "H 2.54, H 2.73, H 2.92", "H 4.79", "H 2.55, H 2.68, C 2.90", "H 4.76", "H 2.49, H 2.57, C 2.84"], "heights_over_the_clean_slab's_highest_atom_but_H_ang": [7.18, 2.71, 5.05, 2.8, 4.99, 2.69], "largest_move_of_a_slab_atom_but_H_ang": 0.04, "bader_charge_e": -0.08, "atoms'_Hirshfeld_moments_muB": [0.0, 0.0, 0.0, 0.0, 0.0, 0.0], "moment_of_the_cell_muB": 0.0, "highest_filled_and_lowest_empty_level_on_the_mesh_from_the_vacuum_eV": [-4.76, -3.62], "binding_within_the_cluster_lifted_off_and_frozen_eV": 12.88, "binding_of_that_frozen_cluster_to_the_slab_eV": 0.9, "distance_to_its_periodic_image_ang": 7.5, "atoms_from_its_middle_ang": ["Au 0.15 -0.39 2.94", "Au -0.10 0.24 -1.53", "Au 1.25 0.59 0.82", "Au 2.20 1.45 -1.44", "Au -1.18 -0.78 0.75", "Au -2.32 -1.12 -1.55"], "nearest_slab_atoms_ang": ["H -2.75 -0.41 -3.90", "H -0.57 1.14 -3.85", "H 1.65 1.87 -3.89", "H -2.51 -2.18 -3.88", "H 3.27 1.15 -3.88", "H 1.15 -0.45 -3.86", "C -3.14 -1.36 -4.25", "C 2.67 1.98 -4.25", "H -0.26 -1.51 -3.86", "H 3.09 2.92 -3.87", "H -4.16 -1.49 -3.88", "C 0.75 -1.38 -4.26", "C -1.18 1.97 -4.24"]}, "reacted": {"shape": "three-dimensional", "distances_between_neighbours_ang": [2.63, 2.69, 2.74, 2.8, 2.82, 2.86, 2.98, 3.17, 3.18], "each_atom's_nearest_in_the_slab_ang": ["H 2.26, Si 2.33, Si 2.43", "Si 2.44, Si 2.45, Si 2.53, Si 2.63", "Si 2.36, Si 2.44", "Si 2.32", "Si 2.38, Si 2.39, Si 2.43", "Si 2.32, Si 2.55"], "heights_over_the_clean_slab's_highest_atom_but_H_ang": [0.15, -0.88, -1.52, -2.71, -1.37, -1.58], "slab_bonds_parted": {"Si–Si": 7}, "largest_move_of_a_slab_atom_but_H_ang": 4.86, "atoms'_Hirshfeld_moments_muB": [0.0, 0.0, 0.0, 0.0, 0.0, 0.0], "moment_of_the_cell_muB": 0.0, "highest_filled_and_lowest_empty_level_on_the_mesh_from_the_vacuum_eV": [-4.04, -3.92], "distance_to_its_periodic_image_ang": 7.0, "atoms_from_its_middle_ang": ["Au 1.12 1.00 1.47", "Au -0.31 -2.20 0.44", "Au 2.04 -1.06 -0.20", "Au -0.13 0.38 -1.39", "Au -0.20 2.86 -0.05", "Au -2.53 -0.98 -0.26"], "nearest_slab_atoms_ang": ["H 3.27 1.61 1.78", "Si -4.10 0.23 -1.46", "Si -0.15 0.20 -3.71", "Si 0.91 -1.17 2.28", "Si 3.69 0.15 -1.38", "Si -0.51 2.59 2.30", "Si -2.07 3.54 -1.37", "Si 1.75 3.48 -1.36", "Si 1.82 -3.20 -1.35", "Si -1.63 -1.21 2.25", "Si -0.02 -4.51 -0.56", "Si -2.00 -3.26 -1.28", "Si -0.77 0.56 3.43", "H -0.78 -4.57 1.87", "C 0.09 -4.92 1.32", "H 0.97 -4.46 1.76", "H 0.97 5.08 1.67", "C 3.82 2.44 1.30", "H 3.20 -3.27 1.63", "H -3.07 1.52 1.51", "H -4.95 -1.00 1.71", "H 3.44 3.38 1.70", "H -4.21 -3.23 1.66"]}}, "states_in_HSE06+D3(BJ)": {"flat": {"moment_of_the_cell_muB": 0.0, "highest_filled_and_lowest_empty_level_on_the_mesh_from_the_vacuum_eV": [-4.6, -3.68]}, "heaped": {"moment_of_the_cell_muB": 0.0, "highest_filled_and_lowest_empty_level_on_the_mesh_from_the_vacuum_eV": [-4.98, -3.31]}, "clean slab": {"band_edges_from_the_vacuum_on_a_3x3_mesh_through_Gamma_eV": [-4.23, -2.56]}, "D3's_part_of_heaped_less_flat_which_can_jump_with_coordination_eV": 0.44}, "lone_adatom": {"binding_against_the_free_atom_eV": {"r²SCAN+rVV10": 0.65, "PBEsol": 1.22, "rev-vdW-DF2": 0.43, "HSE06+D3(BJ)": 0.42}, "in_r²SCAN+rVV10": {"each_atom's_nearest_in_the_slab_ang": ["Si 2.42, Si 2.42, Si 2.42, Si 2.49, Si 2.50, Si 2.50"], "heights_over_the_clean_slab's_highest_atom_but_H_ang": [-2.79], "largest_move_of_a_slab_atom_but_H_ang": 0.2, "atoms'_Hirshfeld_moments_muB": [0.0], "moment_of_the_cell_muB": 0.4, "work_function_eV": 2.78}}, "free_atom's_unpaired_electrons": {"r²SCAN+rVV10": 1.0, "PBEsol": 1.0, "rev-vdW-DF2": 1.0, "HSE06+D3(BJ)": 1.0}, "bulk_metal_cohesive_energy_eV": {"r²SCAN+rVV10": 3.82, "PBEsol": 3.73, "rev-vdW-DF2": 3.37}, "clean_slab_in_r²SCAN+rVV10": {"band_edges_from_the_vacuum_on_a_3x3_mesh_through_Gamma_eV": [-3.96, -2.72]}, "other_runs": "Those of the lone adatom, the clean slab and the other references are in this pair's record of two atoms, and each smaller cluster's in its own.", "notes_on_the_results": {"doubts": ["The lone adatom lies 2.8 Å below the slab's highest atom but H, and so in the surface or a hollow of it.", "In r²SCAN+rVV10 the lone adatom has sunk into the surface, while 6 of the 6 atoms of the cluster that the energies use lie over 1.5 Å higher. So its bindings against lone adatoms include the cost of bringing those up, and don't say how atoms bind when they meet on top of the surface.", "The lone adatom is only metastable. A separate search found one that stretches or opens a bond of the surface, and is more strongly bound by 0.81 eV in PBEsol (40% of its binding), 1.14 eV in r²SCAN+rVV10 (64% of its binding) and 1.26 eV in rev-vdW-DF2 (75% of its binding).", "With 5 Au a learned potential gave a lower structure that came too near its periodic image, such as an endless chain, so a larger cell may hold a lower and longer shape.", "With 3, 4, 5 and 6 Au a reacted structure lies lower in r²SCAN+rVV10, so the intact ones that the energies use are only metastable.", "The program questioned the state or energy of the heaped cluster of 5 in r²SCAN+rVV10 (unconfirmed_state)."]}, "run_times": ["relaxations with a learned potential, and not DFT, 5 runs (105 atoms): 1 to 26 s each on one shared H100.", "search for a cluster's structures on the learned potential PET-MAD-S v1.6.0 (105 atoms): 585 s on 8 vCPUs (Intel Xeon).", "search for a cluster's structures on the learned potential PET-OMat-S v1.0.0 (105 atoms): 833 s on 8 vCPUs (Intel Xeon).", "r²SCAN+rVV10 points of a first look at a cluster, in the DFT code, 9 runs (105 atoms): 61 to 293 s each on 8 vCPUs (AMD EPYC, AMD EPYC 9755, Intel Xeon).", "r²SCAN+rVV10 points of a first look at a cluster (first steps chosen on PET-MAD-S v1.6.0, corrected to them), in the DFT code, 6 runs (105 atoms): 103 to 410 s each on 8 vCPUs (AMD EPYC, Intel Xeon).", "r²SCAN+rVV10 points of a first look at a cluster (first steps chosen on PET-OMat-S v1.0.0, corrected to them), in the DFT code, 7 runs (105 atoms): 70 to 297 s each on 8 vCPUs (AMD EPYC, Intel Xeon).", "r²SCAN+rVV10 points that relax a cluster (first steps chosen on PET-OMat-S v1.0.0, corrected to them), in the DFT code (105 atoms): 24 s on 8 vCPUs (AMD EPYC).", "r²SCAN+rVV10 points that relax a cluster (first steps chosen on PET-MAD-S v1.6.0, corrected to them), in the DFT code (105 atoms): 77 s on 8 vCPUs (AMD EPYC).", "r²SCAN+rVV10 points that relax a cluster, with the search for lower states (first steps chosen on PET-MAD-S v1.6.0, corrected to them), in the DFT code, 2 runs (105 atoms): 134 to 398 s each on 16 vCPUs (AMD EPYC, Intel Xeon).", "r²SCAN+rVV10 points that relax a cluster, with the search for lower states, in the DFT code, 2 runs (105 atoms): 215 to 406 s each on 16 vCPUs (Intel Xeon 6975P-C).", "search for a cluster's structures at the lone adatom's depth, on the learned potential PET-MAD-S v1.6.0 (105 atoms): 526 s on 16 vCPUs (Intel Xeon).", "search for a cluster's structures at the lone adatom's depth, on the learned potential PET-OMat-S v1.0.0 (105 atoms): 534 s on 16 vCPUs (AMD EPYC).", "r²SCAN+rVV10 points of a first look at a cluster (first steps chosen on PET-MAD-S v1.6.0, corrected to them), in the DFT code (105 atoms): 22 s on one H100.", "r²SCAN+rVV10 points of a first look at a cluster (first steps chosen on PET-OMat-S v1.0.0, corrected to them), in the DFT code (105 atoms): 24 s on one H100.", "r²SCAN+rVV10 points that relax a cluster (first steps chosen on PET-MAD-S v1.6.0, corrected to them), in the DFT code (105 atoms): 21 s on one H100.", "r²SCAN+rVV10 points that relax a cluster (first steps chosen on PET-OMat-S v1.0.0, corrected to them), in the DFT code (105 atoms): 29 s on one H100.", "r²SCAN+rVV10 points that relax a cluster, with the search for lower states (first steps chosen on PET-MAD-S v1.6.0, corrected to them), in the DFT code (105 atoms): 51 s on one H100.", "PBEsol points that relax a cluster, with the search for lower states (first steps chosen on PET-MAD-S v1.6.0, corrected to them), in the DFT code (105 atoms): 243 s on 16 vCPUs (AMD EPYC).", "rev-vdW-DF2 points that relax a cluster, with the search for lower states (first steps chosen on PET-MAD-S v1.6.0, corrected to them), in the DFT code (105 atoms): 225 s on 16 vCPUs (AMD EPYC).", "HSE06+D3(BJ) single point of a cluster on its slab, with the search for lower states, in the DFT code, 2 runs (105 atoms): 455 to 1,660 s each on 32 vCPUs (AMD EPYC, Intel Xeon).", "r²SCAN+rVV10 single points of a cluster lifted off its slab, with the search for lower states, in the DFT code, 2 runs (6 atoms): 60 to 128 s each on 8 vCPUs (AMD EPYC, Intel Xeon).", "PBEsol points that relax a cluster, with the search for lower states, in the DFT code (105 atoms): 465 s on 16 vCPUs (Intel Xeon).", "rev-vdW-DF2 points that relax a cluster, with the search for lower states, in the DFT code (105 atoms): 253 s on 16 vCPUs (Intel Xeon)."]}